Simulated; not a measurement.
{"formula": "Cu6GaSi", "space_group": "Pmm2", "property": "plasma frequency and Fermi velocity", "method": {"name": "r²SCAN", "program": "The DFT code and BoltzTraP2 26.3.1", "known_error": "In our tests on 28 metals, its plasma frequencies missed the measured ones by 13% in the median and were mostly too high, most of all in the magnets Fe and FeSn, at 1.7 and 2.6 times the measured."}, "notes": ["BoltzTraP2 interpolated the bands from 354 irreducible k-points. The sums over the Fermi surface are at 300 K, without spin–orbit coupling. The plasma frequency is Drude's, unscreened. All electrons are taken to have one mean free path λ, which isn't calculated. Correlations that make electrons heavier are left out."], "values": {"plasma_frequency_eV": 7.12, "rms_fermi_velocity_1e5_m_per_s": 8.97, "resistivity_times_mean_free_path_1e-16_ohm_m2": 9.18, "lowest_plasma_frequency_eV": 6.46, "highest_plasma_frequency_eV": 8.21, "resistivity_times_mean_free_path_along_best_axis_1e-16_ohm_m2": 7.36, "resistivity_times_mean_free_path_along_worst_axis_1e-16_ohm_m2": 10.6}, "structure": {"cell": {"a": 4.126, "b": 5.158, "c": 4.464}, "sites": [["Cu", "1a", 0, 0, 0], ["Cu", "1d", 0.5, 0.5, 0.3214], ["Cu", "2g", 0, 0.2439, 0.487], ["Cu", "2h", 0.5, 0.2457, 0.8193], ["Ga", "1b", 0, 0.5, 0.9763], ["Si", "1c", 0.5, 0, 0.3255]], "relaxed_in": "r²SCAN", "starting_structure": "a guess, made by putting other elements into a known structure and scaling its cell"}, "ground_state": {"method": "r²SCAN", "program": "dft", "energy_above_hull_meV_per_atom": 10, "magnetic_order": "none"}, "notes_on_the_results": {"notes": ["The plasma frequency is 8.21 eV along a, 6.56 along b and 6.46 along c, with a root mean square of 7.12. On their own k-mesh, these sums have 0.29 states per eV and atom at the Fermi level.", "The resistivity times λ is 7.36 × 10⁻¹⁶ Ω m² along a, 10.3 along b and 10.6 along c, with a harmonic mean of 9.18."]}, "run_times": {"this_property": ["r²SCAN single point with band energies (8 atoms, 480 k-points, bands at 144 k-points): 29 s on 4 vCPUs (Intel Xeon).", "r²SCAN single point with band energies, 2 runs (8 atoms, 480 k-points): 12 s (bands at 320 k-points) and 14 s (bands at 354 k-points) on 16 vCPUs (AMD EPYC).", "BoltzTraP2, band interpolation and Boltzmann transport, 2 runs (8 atoms): 10 s (4 bands, 144 irreducible k-points) and 11 s (5 bands, 354 irreducible k-points) on 4 vCPUs (Intel Xeon).", "Together these used 10 vCPU-minutes."]}}